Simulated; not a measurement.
{"material": "C2/m NbTe₂(20-1) on F-43m ZnS(100)", "family": "metals on semiconductors and insulators", "design": {"substrate": "ZnS", "film": "NbTe2", "fit": 1}, "method": "One abrupt interface between two stoichiometric slabs in vacuum, at 0 K, with the film strained to the substrate. Indices are on the axes of each space group's standard setting. Each crystal was relaxed beforehand in r²SCAN+rVV10 in VASP. The learned potential PET-MAD ranked its faces and endings, and with D3 chose the arrangement, and but for magnetic metals and some other magnets set the film's thinning and inner displacements and each slab's far face, which DFT holds as they are. r²SCAN+rVV10 in our DFT code (PAW, 480 eV, dipole correction) relaxed up to 6 Å on each side of the interface, and the same atoms of each slab alone, for up to three pairs of endings. The values are those of the pair with the highest work of separation less the cost of its two cuts, which is the potential's less what the bare slabs gain in DFT. Band edges are those of the unstrained bulk crystals in HSE06, plus any spin–orbit shift from r²SCAN in VASP, lined up by the atoms' potentials in each slab's middle, and followed to the interface along any field there.", "check_against_measurements": {"summary": "The barriers were compared with published measurements on 249 pairs, whatever face was measured and with a pair's two barriers related by its measured gap, and were 0.45 eV off for electrons and 0.53 for holes (root mean square), with the largest misses on wide gaps. Their differences between two substrates under one metal beat predicting none, though for electrons only narrowly without the gaps of over 5 eV, but those between two metals on one substrate didn't: they were 0.44 eV off against 0.38, though 70% of those measured at 0.2 eV or more had the right sign. The works were compared with those of 62 pairs, mostly from liquid drops on ceramics or glass and then raised by 28% (the median by which the solid metals' calculated surface energies exceed their liquids' measured surface tensions), and were 0.76 J/m² too high on average, most of all on nitrides, SiC and diamond, and their differences were worse than predicting none (1.04 against 0.54 J/m²). The dipole is unchecked. Where two metals' barriers were calculated to differ by 0.65 eV or more, the measured difference was typically a third of that, so a ranking of metals is the calculation's, and may not hold in real contacts. The 25 electron barriers that were calculated at 0.6 eV or less, with 1.5 eV or more for holes, were 0.5 eV too low on average. About a fifth of the library was added after this comparison: most of its magnets, ordered alloys and semimetals, every crystal of over 24 atoms, and those with Pr, Nd or a noble gas. Eleven electron barriers with those metals, seven of them Cr's, were then 0.77 eV off, or 0.43 without Cr on BN, which was 2.2 eV too low. Three more were stopped unfinished.", "properties": {"electron barrier": {"bar": "missed, with an error in a change of substrate of 0.63 eV, against a bar of 0.40 and 1.31 for predicting no change", "least_change_taken_as_resolved": "0.65 eV"}, "hole barrier": {"bar": "missed, with an error in a change of substrate of 0.80 eV, against a bar of 0.40 and 1.71 for predicting no change", "least_change_taken_as_resolved": "0.8 eV"}}, "failed": {"a barrier's change between two metals on one substrate": "an error of 0.44 eV, against a bar of 0.40 and 0.38 for predicting no change", "work of separation": "an error in a change of 1.04 J/m², against a bar of 0.45 and 0.54 for predicting no change"}}, "known_limit": "Against measurements of liquid metals on crystals with a gap, this method's works of separation did worse than predicting no change. They are those of ideal, clean faces, and can be many times the measured ones, above all on diamond, SiC and nitrides. Our DFT code often warns that a k-mesh, which is shifted off Γ, lacks the crystal's symmetry. For 107 bulk crystals with that warning, the HSE06 gaps were within 0.1 eV of VASP's. Its effect on the slabs is untested.", "warnings": ["Nothing tests how far the two crystals would react in time, or whether this interface could be grown. Other faces, endings or oxygen contents can give very different values."], "caution": "Some of these results are doubtful; see the notes after them.", "substrate": {"formula": "ZnS", "space_group": "F-43m", "lattice_lengths_A": [5.37, 5.37, 5.37], "face": "(100)", "cells_in_the_ending": 2, "outer_planes_before_relaxing": "Zn, S₂ at 1.3 Å, Zn₂ at 2.7 Å", "on_the_relaxed_bare_face": "each element's outermost atom lies at a depth of 0.0 Å for Zn and 0.2 Å for S", "hse06_gap_eV": 3.4, "r2scan_rvv10_gap_without_spin_orbit_coupling_eV": 2.7, "spin_orbit_coupling_included": true, "bare_ionisation_energy_eV": 6.29, "bare_electron_affinity_eV": 2.89}, "film": {"formula": "NbTe2", "space_group": "C2/m", "lattice_lengths_A": [14.805, 3.678, 9.427], "face": "(20-1)", "cells_in_the_ending": 1, "outer_planes_before_relaxing": "Te₂, Te at 0.6 Å, Nb₃ at 2.0 Å", "on_the_relaxed_bare_face": "each element's outermost atom lies at a depth of 0.0 Å for Te and 1.9 Å for Nb", "note": "The lattice lengths are the unstrained crystal's, and the bare levels the strained film's.", "bare_work_function_eV": 5.12}, "fit": "4 cells of NbTe₂(20-1) on 10 of ZnS(100), with [010] along [01-1], in 144.2 Å² and 212 atoms; the film is strained by +3.2% and −2.5% in the plane and −0.7% along its normal", "values": {"electron_barrier_eV": 2.55, "hole_barrier_eV": 0.85, "work_of_separation_J_per_m2": 0.33, "shortest_distance_across_A": 2.91, "interface_dipole_eV": -0.32}, "standard_errors": {}, "definitions": {"electron_barrier_eV": "The substrate's conduction edge less the Fermi level.", "hole_barrier_eV": "The Fermi level less the substrate's valence edge.", "work_of_separation_J_per_m2": "The energy to part the interface into two relaxed slabs, with the film still strained.", "shortest_distance_across_A": "The shortest distance between an atom of the substrate and one of the film.", "interface_dipole_eV": "How far joining raises the film's levels against the substrate's, from where a common vacuum level puts them."}, "search": ["the learned potential PET-MAD, with D3's dispersion, relaxed 32 placings of 2 pairs of endings, and has a work of separation of 0.40 J/m² for this one", "ZnS(100) is made neutral by a partly filled outer plane, and ends, before relaxing and in 2 cells of its face, in Zn, S₂ at 1.3 Å, Zn₂ at 2.7 Å", "NbTe₂ ends, before relaxing and in one cell of its face, in Te₂, Te at 0.6 Å, Nb₃ at 2.0 Å"], "other_endings": ["in the same DFT with ZnS ending in S, Zn₂ at 1.3 Å, S₂ at 2.7 Å, which ranks 0.46 J/m² behind: electron barrier 0.48 eV, hole barrier 2.93 eV, dipole −0.04 eV and work of separation 0.16 J/m², with a bare ionisation energy of 8.09 eV for ZnS and Te–S nearest across (its joined cell's furthest atom, of Zn, moved 0.48 Å)"], "bonding": "shortest distance across 2.91 Å (Te–Zn, the film's atom first); contacts within 1.17 times their covalent radii and 0.7 Å of both atoms' shortest: Te–Zn 2.8 per nm² at 2.91–3.03 Å", "structure": {"cell_A": [[0.0, 7.595, 0.0], [-18.987, -3.798, 0.0], [0.0, 0.0, 43.2]], "symbols": "Zn S S Zn Zn S S Zn Zn S S Zn Zn S S Zn Zn S S Zn Zn S S Zn Zn S S Zn Zn S S Zn Zn S S Zn Zn S S Zn Zn S S Zn Zn S S Zn Zn S S Zn Zn S S Zn Zn S S Zn Zn S S Zn Zn S S Zn Zn S S Zn Zn S S Zn Zn S S Zn Zn S S Zn Zn S S Zn Zn S S Zn Zn S S Zn Zn S S Zn Zn S S Zn Zn S S Zn Zn S S Zn Zn S S Zn Zn S S Zn Zn S S Zn Zn S S Zn Zn S S Zn Zn S S Zn Zn S S Zn Te Te Te Nb Nb Nb Te Te Te Te Te Te Nb Nb Nb Te Te Te Te Te Te Nb Nb Nb Te Te Te Te Te Te Nb Nb Nb Te Te Te Te Te Te Nb Nb Nb Te Te Te Te Te Te Nb Nb Nb Te Te Te Te Te Te Nb Nb Nb Te Te Te Te Te Te Nb Nb Nb Te Te Te", "substrate_atoms": 140, "positions_from_the_learned_potential_A": [[-13.3, 1.9, 6.56], [-15.4, 1.9, 6.76], [-14.99, -1.9, 6.75], [-15.19, 0.0, 8.14], [-15.19, 3.8, 8.14], [-13.29, 3.78, 9.49], [-17.09, 3.82, 9.49], [-13.29, 1.9, 10.85], [-17.09, 1.9, 10.83], [-15.19, 1.9, 12.18], [-15.19, -1.9, 12.18], [0.0, 0.0, 13.52], [-15.19, 3.8, 13.52], [-13.29, 3.8, 14.86], [-17.09, 3.8, 14.86], [-13.29, 1.9, 16.2], [-17.09, 1.9, 16.2], [-15.19, 1.9, 17.55], [-15.19, -1.9, 17.55], [-0.01, 0.0, 18.9], [-15.15, 3.8, 18.89], [-13.27, 3.79, 20.23], [-17.07, 3.8, 20.18], [-17.08, -1.92, 21.57], [-17.08, 1.89, 21.5], [-15.19, 1.53, 22.83], [-15.18, -1.9, 22.92], [-15.23, 3.6, 23.44], [-5.7, 1.9, 6.56], [-7.81, 1.9, 6.76], [-7.39, 5.7, 6.75], [-7.6, 0.0, 8.14], [-7.6, 3.8, 8.14], [-5.7, 3.78, 9.49], [-9.5, 3.82, 9.49], [-5.7, 1.9, 10.85], [-9.49, 1.9, 10.83], [-7.6, 1.9, 12.18], [-7.6, 5.7, 12.18], [-11.39, 3.8, 13.52], [-7.6, 3.8, 13.52], [-5.7, 3.8, 14.86], [-9.49, 3.8, 14.86], [-5.7, 1.9, 16.2], [-9.49, 1.9, 16.2], [-7.6, 1.9, 17.55], [-7.6, 5.7, 17.55], [-11.37, 3.8, 18.91], [-7.59, 3.8, 18.92], [-5.69, 3.74, 20.26], [-9.49, 3.87, 20.27], [-9.55, -1.8, 21.67], [-9.53, 1.93, 21.6], [-7.59, 1.75, 22.9], [-7.58, 5.93, 22.92], [-7.57, 3.84, 23.45], [-9.5, -1.9, 6.56], [-11.61, -1.9, 6.76], [-11.19, 1.9, 6.75], [-11.39, 3.8, 8.14], [-11.39, 0.0, 8.14], [-9.5, -0.01, 9.49], [-13.29, 0.02, 9.49], [-9.49, -1.9, 10.85], [-13.29, -1.9, 10.83], [-11.39, -1.9, 12.18], [-11.39, 1.9, 12.18], [-15.19, 0.0, 13.52], [-11.39, 0.0, 13.52], [-9.49, 0.0, 14.86], [-13.29, 0.0, 14.86], [-9.49, -1.9, 16.2], [-13.29, -1.9, 16.2], [-11.39, -1.9, 17.55], [-11.39, 1.9, 17.55], [-15.17, -0.0, 18.9], [-11.38, -0.0, 18.89], [-9.5, 0.04, 20.23], [-13.27, -0.05, 20.22], [-13.25, 1.85, 21.56], [-13.23, -1.92, 21.63], [-11.41, -1.89, 23.09], [-11.41, 2.16, 22.95], [-11.61, 0.17, 23.87], [-17.09, -1.9, 6.56], [-0.21, 1.9, 6.76], [-18.78, 1.9, 6.75], [-0.0, 0.0, 8.14], [-0.0, 3.8, 8.14], [-17.09, -0.01, 9.49], [-1.9, 3.82, 9.49], [-17.09, -1.9, 10.85], [-1.9, 1.9, 10.83], [-0.0, 1.9, 12.18], [0.0, 5.7, 12.18], [-3.8, 3.8, 13.52], [0.0, 3.8, 13.52], [-17.09, 0.0, 14.86], [-1.9, 3.8, 14.86], [-17.09, -1.9, 16.2], [-1.9, 1.9, 16.2], [0.0, 1.9, 17.55], [0.0, 5.7, 17.55], [-3.81, 3.8, 18.91], [-0.02, 3.79, 18.89], [-17.1, -0.03, 20.19], [-1.91, 3.78, 20.23], [-1.95, 5.71, 21.54], [-1.93, 1.89, 21.62], [-18.98, -1.95, 22.92], [-0.01, 6.04, 22.8], [-18.95, 0.16, 23.37], [-1.9, 5.7, 6.56], [-4.01, 5.7, 6.76], [-3.59, 1.9, 6.75], [-3.8, 3.8, 8.14], [-3.8, 0.0, 8.14], [-1.9, -0.01, 9.49], [-5.7, 0.02, 9.49], [-1.9, 5.7, 10.85], [-5.7, 5.7, 10.83], [-3.8, 5.7, 12.18], [-3.8, 1.9, 12.18], [-7.6, 0.0, 13.52], [-3.8, 0.0, 13.52], [-1.9, 0.0, 14.86], [-5.7, 0.0, 14.86], [-1.9, 5.7, 16.2], [-5.7, 5.7, 16.2], [-3.8, 5.7, 17.55], [-3.8, 1.9, 17.55], [-7.59, 0.0, 18.91], [-3.8, 0.0, 18.88], [-1.92, 0.02, 20.21], [-5.68, -0.03, 20.23], [-5.63, 1.82, 21.64], [-5.67, 5.68, 21.6], [-3.79, 5.4, 22.95], [-3.77, 1.88, 23.06], [-3.58, -0.19, 23.82], [-7.3, -0.99, 36.64], [-4.25, 4.71, 36.6], [-1.01, 6.6, 36.12], [-7.91, 4.71, 34.75], [-5.21, -0.99, 34.69], [-2.5, 4.7, 34.59], [-18.91, 0.91, 33.26], [-6.12, 4.71, 32.78], [-3.14, 6.6, 32.7], [-0.86, 6.64, 29.86], [-7.34, -0.96, 29.79], [-4.06, 4.73, 29.37], [-1.49, 4.64, 28.05], [-17.71, -0.85, 28.09], [-5.52, -0.91, 27.89], [-2.93, 6.71, 26.52], [-18.66, 0.86, 26.09], [-6.09, 4.66, 26.08], [-16.79, -2.88, 36.64], [-13.75, 2.81, 36.6], [-10.5, 4.7, 36.12], [-17.4, 2.81, 34.75], [-14.7, -2.89, 34.69], [-12.0, 2.8, 34.59], [-9.42, 2.81, 33.26], [-15.62, 2.81, 32.78], [-12.63, 4.7, 32.7], [-10.24, 4.67, 30.0], [-16.84, -2.9, 29.89], [-13.48, 2.84, 29.42], [-10.94, 2.92, 28.02], [-8.22, 1.08, 27.93], [-14.96, -2.7, 28.04], [-12.45, 4.73, 26.5], [-9.21, 2.86, 25.97], [-15.56, 2.87, 26.22], [-7.3, 2.81, 36.64], [-4.25, 0.91, 36.6], [-1.01, 2.8, 36.12], [-7.91, 0.91, 34.75], [-5.21, 2.81, 34.69], [-2.5, 0.9, 34.59], [-18.91, -2.88, 33.26], [-6.12, 0.91, 32.78], [-3.14, 2.8, 32.7], [-0.8, 2.88, 30.03], [-7.26, 2.8, 29.92], [-4.03, 0.89, 29.49], [-1.48, 1.1, 28.07], [-17.72, 2.6, 28.03], [-5.48, 2.68, 27.92], [-2.94, 2.84, 26.46], [-18.59, -2.9, 26.24], [-6.15, 0.91, 25.95], [-16.79, 0.91, 36.64], [-13.75, -0.99, 36.6], [-10.5, 0.91, 36.12], [-17.4, -0.99, 34.75], [-14.7, 0.91, 34.69], [-12.0, -1.0, 34.59], [-9.42, -0.98, 33.26], [-15.62, -0.99, 32.78], [-12.63, 0.9, 32.7], [-10.31, 0.94, 29.84], [-16.74, 0.94, 30.01], [-13.45, -0.95, 29.57], [-10.92, -1.13, 28.08], [-8.21, 4.56, 27.97], [-14.95, 0.85, 28.0], [-12.38, 0.84, 26.53], [-9.13, -0.99, 26.13], [-15.66, -0.94, 26.1]], "relaxed_positions_A": [[-13.3, 1.9, 6.56], [-15.4, 1.9, 6.76], [-14.99, -1.9, 6.75], [-15.19, 0.0, 8.14], [-15.19, 3.8, 8.14], [-13.29, 3.78, 9.49], [-17.09, 3.82, 9.49], [-13.29, 1.9, 10.85], [-17.09, 1.9, 10.83], [-15.19, 1.9, 12.18], [-15.19, -1.9, 12.18], [0.0, 0.0, 13.52], [-15.19, 3.8, 13.52], [-13.29, 3.8, 14.86], [-17.09, 3.8, 14.86], [-13.29, 1.9, 16.2], [-17.09, 1.9, 16.2], [-15.19, 1.9, 17.55], [-15.19, -1.9, 17.55], [-0.02, 0.0, 18.89], [-15.16, 3.8, 18.88], [-13.28, 3.78, 20.24], [-17.08, 3.8, 20.2], [-17.1, -1.92, 21.56], [-17.1, 1.88, 21.5], [-15.19, 1.52, 22.82], [-15.19, -1.88, 22.92], [-15.21, 3.61, 23.33], [-5.7, 1.9, 6.56], [-7.81, 1.9, 6.76], [-7.39, 5.7, 6.75], [-7.6, 0.0, 8.14], [-7.6, 3.8, 8.14], [-5.7, 3.78, 9.49], [-9.5, 3.82, 9.49], [-5.7, 1.9, 10.85], [-9.49, 1.9, 10.83], [-7.6, 1.9, 12.18], [-7.6, 5.7, 12.18], [-11.39, 3.8, 13.52], [-7.6, 3.8, 13.52], [-5.7, 3.8, 14.86], [-9.49, 3.8, 14.86], [-5.7, 1.9, 16.2], [-9.49, 1.9, 16.2], [-7.6, 1.9, 17.55], [-7.6, 5.7, 17.55], [-11.37, 3.8, 18.9], [-7.62, 3.8, 18.91], [-5.7, 3.77, 20.24], [-9.5, 3.86, 20.28], [-9.56, -1.81, 21.65], [-9.54, 1.93, 21.62], [-7.58, 1.74, 22.93], [-7.59, 5.95, 22.91], [-7.51, 3.84, 23.4], [-9.5, -1.9, 6.56], [-11.61, -1.9, 6.76], [-11.19, 1.9, 6.75], [-11.39, 3.8, 8.14], [-11.39, 0.0, 8.14], [-9.5, -0.01, 9.49], [-13.29, 0.02, 9.49], [-9.49, -1.9, 10.85], [-13.29, -1.9, 10.83], [-11.39, -1.9, 12.18], [-11.39, 1.9, 12.18], [-15.19, 0.0, 13.52], [-11.39, 0.0, 13.52], [-9.49, 0.0, 14.86], [-13.29, 0.0, 14.86], [-9.49, -1.9, 16.2], [-13.29, -1.9, 16.2], [-11.39, -1.9, 17.55], [-11.39, 1.9, 17.55], [-15.18, -0.0, 18.89], [-11.38, -0.0, 18.88], [-9.51, 0.04, 20.25], [-13.26, -0.05, 20.21], [-13.23, 1.85, 21.55], [-13.23, -1.92, 21.62], [-11.42, -1.94, 23.1], [-11.42, 2.15, 22.99], [-11.58, 0.13, 23.82], [-17.09, -1.9, 6.56], [-0.21, 1.9, 6.76], [-18.78, 1.9, 6.75], [-0.0, 0.0, 8.14], [-0.0, 3.8, 8.14], [-17.09, -0.01, 9.49], [-1.9, 3.82, 9.49], [-17.09, -1.9, 10.85], [-1.9, 1.9, 10.83], [0.0, 1.9, 12.18], [0.0, 5.7, 12.18], [-3.8, 3.8, 13.52], [0.0, 3.8, 13.52], [-17.09, 0.0, 14.86], [-1.9, 3.8, 14.86], [-17.09, -1.9, 16.2], [-1.9, 1.9, 16.2], [0.0, 1.9, 17.55], [0.0, 5.7, 17.55], [-3.81, 3.8, 18.89], [-0.02, 3.79, 18.88], [-17.11, -0.03, 20.2], [-1.91, 3.81, 20.23], [-1.93, 5.73, 21.56], [-1.93, 1.93, 21.6], [-19.0, -1.97, 22.95], [-0.0, 6.03, 22.87], [-18.95, 0.14, 23.38], [-1.9, 5.7, 6.56], [-4.01, 5.7, 6.76], [-3.59, 1.9, 6.75], [-3.8, 3.8, 8.14], [-3.8, 0.0, 8.14], [-1.9, -0.01, 9.49], [-5.7, 0.02, 9.49], [-1.9, 5.7, 10.85], [-5.7, 5.7, 10.83], [-3.8, 5.7, 12.18], [-3.8, 1.9, 12.18], [-7.6, 0.0, 13.52], [-3.8, 0.0, 13.52], [-1.9, 0.0, 14.86], [-5.7, 0.0, 14.86], [-1.9, 5.7, 16.2], [-5.7, 5.7, 16.2], [-3.8, 5.7, 17.55], [-3.8, 1.9, 17.55], [-7.61, 0.0, 18.91], [-3.8, 0.0, 18.87], [-1.92, 0.04, 20.23], [-5.68, -0.01, 20.22], [-5.66, 1.86, 21.6], [-5.68, 5.69, 21.57], [-3.8, 5.45, 22.97], [-3.79, 2.03, 23.04], [-3.75, -0.07, 23.53], [-7.44, -1.12, 36.64], [-4.39, 4.57, 36.59], [-1.15, 6.46, 36.11], [-8.05, 4.57, 34.75], [-5.35, -1.13, 34.68], [-2.64, 4.56, 34.58], [-19.05, 0.77, 33.26], [-6.26, 4.57, 32.78], [-3.28, 6.46, 32.7], [-0.79, 6.47, 30.05], [-7.23, -1.14, 29.85], [-3.98, 4.54, 29.36], [-1.36, 4.57, 28.16], [-17.67, -1.14, 28.12], [-5.47, -1.15, 27.84], [-2.84, 6.49, 26.59], [-18.54, 0.74, 26.2], [-6.06, 4.52, 25.97], [-16.93, -3.02, 36.64], [-13.89, 2.67, 36.59], [-10.64, 4.56, 36.11], [-17.54, 2.67, 34.75], [-14.84, -3.03, 34.68], [-12.14, 2.66, 34.58], [-9.56, 2.67, 33.26], [-15.75, 2.67, 32.78], [-12.77, 4.56, 32.7], [-10.22, 4.54, 30.03], [-16.75, -3.03, 30.01], [-13.43, 2.68, 29.47], [-10.86, 2.65, 28.14], [-8.17, 0.77, 27.97], [-14.97, -2.98, 28.03], [-12.38, 4.56, 26.69], [-9.16, 2.67, 26.08], [-15.54, 2.72, 26.15], [-7.44, 2.67, 36.64], [-4.39, 0.77, 36.59], [-1.15, 2.67, 36.11], [-8.05, 0.77, 34.75], [-5.35, 2.67, 34.68], [-2.64, 0.76, 34.58], [-19.05, -3.02, 33.26], [-6.26, 0.77, 32.78], [-3.28, 2.66, 32.7], [-0.79, 2.67, 30.06], [-7.23, 2.65, 29.85], [-3.98, 0.75, 29.37], [-1.35, 0.77, 28.15], [-17.66, 2.65, 28.1], [-5.48, 2.62, 27.85], [-2.85, 2.66, 26.65], [-18.53, -3.04, 26.19], [-6.07, 0.74, 25.96], [-16.93, 0.77, 36.64], [-13.89, -1.13, 36.59], [-10.64, 0.77, 36.11], [-17.54, -1.13, 34.75], [-14.84, 0.77, 34.68], [-12.14, -1.14, 34.58], [-9.56, -1.12, 33.26], [-15.75, -1.13, 32.78], [-12.77, 0.76, 32.7], [-10.22, 0.76, 30.01], [-16.73, 0.77, 29.98], [-13.43, -1.11, 29.49], [-10.85, -1.16, 28.16], [-8.19, 4.56, 27.97], [-14.95, 0.79, 27.98], [-12.35, 0.72, 26.59], [-9.14, -1.13, 26.09], [-15.56, -1.11, 26.15]], "largest_force_eV_per_A": 0.059}, "notes_on_the_results": {"warnings": ["ZnS's bare levels, and so the dipole, are those of its partly filled plane, and may be far from a real surface's. So may the line-up, where the crystals hardly bond."]}, "run_times": ["structure search with the learned potential PET-MAD and D3 (212 atoms): 302 s on 16 vCPUs (AMD EPYC).", "r²SCAN+rVV10 potentials and edges of a bulk crystal in our DFT code (2 atoms): 4 s on 16 vCPUs (AMD EPYC).", "HSE06 band edges of a bulk crystal in our DFT code (2 atoms): 9 s on 16 vCPUs (Intel Xeon).", "r²SCAN+rVV10 relaxation of a slab in our DFT code, 6 runs (72 to 212 atoms): 108 to 3,441 s each on 16 vCPUs (Intel Xeon).", "r²SCAN+rVV10 single point of a slab in our DFT code, 2 runs (212 atoms): 171 to 277 s each on 60 vCPUs (AMD EPYC, Intel Xeon).", "r²SCAN+rVV10 single point of a slab in our DFT code, 3 runs (72 to 140 atoms): 67 to 131 s each on 16 vCPUs (AMD EPYC, Intel Xeon)."]}